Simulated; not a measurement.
{"formula": "Y2CoIr3", "space_group": "R-3m", "property": "altermagnetism and spin splitting", "method": {"name": "r²SCAN", "program": "dft", "known_error": "Its classing of a given order agreed with a second analysis for all 137 antiferromagnets in our tests, so it is as sure as the calculated order and structure."}, "notes": ["The values leave out spin–orbit coupling.", "The remaining notes are on the crystal's structure and ground state.", "r²SCAN can give a metal moments that are too large, or that the real one lacks, and can choose the wrong order."], "caution": "The crystal's structure or ground state is in some doubt; see the notes after the results.", "structure": {"cell": {"a": 5.405, "c": 12.28}, "sites": [["Y", "6c", 0, 0, 0.3733], ["Co", "3a", 0, 0, 0], ["Ir", "9d", 0.5, 0, 0.5]], "relaxed_in": "r²SCAN", "starting_structure": "a guess, made by putting other elements into another crystal's structure, and relaxing or resizing it with learned potentials"}, "values": {"is_altermagnet": false, "largest_spin_moment_within_a_sphere_μB": 1.74}, "ground_state": {"method": "r²SCAN", "program": "dft", "energy_above_hull_meV_per_atom": 0, "magnetic_order": "antiferromagnetic"}, "notes_on_the_results": {"notes": ["In the calculated order, spins are opposed in 1/3 of the Co–Co pairs at 5.15 Å and in 2/3 at 5.41 Å. The real crystal's pattern can be another.", "It isn't an altermagnet, since a translation takes one spin's atoms to the other's, which makes the two spins' bands the same at every k-point. None of the orders that were searched is one.", "The remaining notes are on the crystal's structure and ground state.", "In its magnetic order, a distortion strains the crystal by up to 0.3%, which is averaged out in the structure that is given."]}}